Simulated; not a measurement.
{"formula": "Ca8In2Ge", "space_group": "C2/m", "property": "Bader charges", "method": {"name": "r²SCAN, with Bader's analysis of the density", "program": "our DFT code", "known_error": "In our tests on over 100 crystals, our DFT code's and VASP's mean charges of an element differed by 0.01 e in the median, and by about 0.3 e at most, in perchlorates, where our DFT code's match a calculation with all the electrons."}, "notes": ["Sites are numbered by element in the order of the structure's list, and are given only where an element's atoms differ by 0.05 e or more.", "A Bader charge is not an oxidation state: in a salt it's usually smaller, and in an alloy it also counts how the atoms share the space.", "Our own script averages the atoms' charges, and gives any maximum of the density on a bond between two like atoms of a non-metal or metalloid to those atoms.", "Electrons between the atoms, as in an electride, count as an atom's unless the density has a maximum there."], "caution": "The crystal's structure or ground state is in some doubt; see the notes after the results.", "structure": {"cell": {"a": 18.906, "b": 5.411, "c": 7.38, "beta": 110.15}, "sites": [["Ca", "4i", 0.0957, 0, 0.4287], ["Ca", "4i", 0.1574, 0, 0.9522], ["Ca", "4i", 0.2919, 0, 0.7028], ["Ca", "4i", 0.4786, 0, 0.2125], ["In", "4i", 0.323, 0, 0.3035], ["Ge", "2a", 0, 0, 0]], "relaxed_in": "r²SCAN", "starting_structure": "a guess, made by putting other elements into a known structure and scaling its cell"}, "values": {"mean_charges_e": {"Ca": 1.18, "In": -3.19, "Ge": -3.05}, "charges_of_unlike_sites_e": {"Ca1": 1.09, "Ca2": 1.24, "Ca3": 1.17, "Ca4": 1.21}, "mean_basin_volumes_Å3": {"Ca": 19.3, "In": 69.2, "Ge": 61.2}}, "ground_state": {"method": "r²SCAN", "program": "our DFT code", "energy_above_hull_meV_per_atom": 39, "magnetic_order": "ferromagnetic", "kind_of_order_is_decided_in_this_method": false}, "notes_on_the_results": {"notes": ["The remaining notes are on the crystal's structure and ground state.", "The magnetic order is undecided, since a rougher run with opposed spins, which are slight within the atomic spheres, ended near or below parallel spins and wasn't followed up. DFT often gives a metal weak moments that the real one lacks, so this one's may not be real."]}, "run_times": {"this_property": ["Our DFT code, r²SCAN single point with Bader charges, 2 runs (11 atoms, 243 k-points, spin-polarised): 89 s to 3.2 min each on 16 vCPUs (Intel Xeon)."]}}